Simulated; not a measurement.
{"series": "Local modes of v_Ga–H_i in β-Ga₂O₃, by charge", "what_changes": "the charge", "about": "These values are gathered from the members' own records, and the series may have further members that aren't given here. A pair of members is compared in the methods that have both. The methods disagree on it if two put it in opposite orders, each by more than any stated margin, and it's otherwise too close to tell if one is within that margin. Signs are counted likewise. A percentage is null where the mean size is within the margin. Agreement between methods doesn't show that they're right.", "quantities": [{"quantity": "the harmonic wavenumber of the highest local vibrational mode of the defect's light atoms and their neighbours, in cm⁻¹", "methods_and_checks": ["Plane-wave PAW DFT in VASP, by finite displacements, in cells of 64 to 224 sites. Each method relaxes the defect itself, on one fixed lattice. A mode counts as local only outside the host's phonon bands, so a defect with none may still vibrate faster than one whose mode lies in a gap between them. Another method's value is for the mode that is highest in r²SCAN, though it may not be that method's own highest. It's r²SCAN's value times their ratio, which may be from a smaller cell or fewer k-points. A small v is a vacancy. For modes of H, r²SCAN passed a check against 43 measured lines, mostly stretches, in Si, Ge, III–V and II–VI compounds and oxides. Taking the anharmonic fundamental where one is given, it was 3.3% off on average and 12% at worst, and its changes between defects in one host were 15% off, with the right sign in all 61 that were over 3%. Ten of those stretches have only a harmonic value, which was 5% too high on average. With the same anharmonic shifts, HSE06 was about 4% off (mostly too high), PBEsol 6% (mostly too low) and RPBE 3%."], "members": [{"member": "-2", "note": "In r²SCAN it lies 347% above the host's phonon bands. The light atom with the largest share is H (94%), which is nearest to O at 0.97 Å.", "r²SCAN": 3619.0, "HSE06": 3692.0, "PBEsol": 3410.0, "RPBE": 3522.0}, {"member": "-1", "note": "In r²SCAN it lies 342% above the host's phonon bands. The light atom with the largest share is H (94%), which is nearest to O at 0.97 Å.", "r²SCAN": 3577.0, "HSE06": 3655.0, "PBEsol": 3390.0, "RPBE": 3488.0}], "agreement": {"margin": 10.0, "all methods": {"on_each_member's_sign": {"agree": 2, "disagree": 0}, "on_each_pair's_order": {"agree": 1, "disagree": 0}}, "HSE06 against r²SCAN": {"on_each_member's_sign": {"agree": 2, "disagree": 0}, "on_each_pair's_order": {"agree": 1, "disagree": 0}, "mean_difference": 75.5, "mean_absolute_difference_as_percent_of_the_mean_size": 2.1, "mean_absolute_difference_in_changes_between_members_as_percent_of_their_mean_size": 11.9}, "PBEsol against r²SCAN": {"on_each_member's_sign": {"agree": 2, "disagree": 0}, "on_each_pair's_order": {"agree": 1, "disagree": 0}, "mean_difference": -198.0, "mean_absolute_difference_as_percent_of_the_mean_size": 5.5, "mean_absolute_difference_in_changes_between_members_as_percent_of_their_mean_size": 52.4}, "RPBE against r²SCAN": {"on_each_member's_sign": {"agree": 2, "disagree": 0}, "on_each_pair's_order": {"agree": 1, "disagree": 0}, "mean_difference": -93.0, "mean_absolute_difference_as_percent_of_the_mean_size": 2.6, "mean_absolute_difference_in_changes_between_members_as_percent_of_their_mean_size": 19.0}}}]}